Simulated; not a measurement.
{"property": "nucleation of a metal on a surface: a small cluster, flat against heaped", "metal": "Sn", "atoms": 3, "substrate": "Mo(110)", "series": ["Sn clusters on Mo(110), by the number of atoms", "Clusters of 3 atoms on Mo(110), by the metal", "Clusters of 3 Sn atoms, by the substrate"], "slab": "The slab was cut from the bulk crystal, and its lowest 48 atoms are held. Its cell has 96 atoms.", "method": "Plane-wave PAW DFT, with a dipole correction, a 3×3 k-mesh and 0.15 eV of Gaussian smearing, from which the energies are extrapolated to none. r²SCAN+rVV10 (cutoff 450 eV) chose the structures. RPBE (420 eV) and PBEsol (420 eV) relaxed those again wherever they give a value, with no wider search. Each of these has its own lattice constant. In the DFT code each final energy had a search for lower electronic states with collinear spins, which doesn't try every magnetic order. There is no spin–orbit, zero-point or thermal term, and no vibrations were calculated. The free atom is in each method's lowest state, which needn't be the real atom's.", "search": "The learned potentials PET-MAD-S v1.6.0 and PET-OMat-S v1.0.0 (with D3) relaxed 200 random, grown and altered starts, and any that split or came within 4.3 Å of its periodic image was dropped. r²SCAN+rVV10 at 450 eV on a 2×2 k-mesh shifted off Γ began to relax 8 of their low structures, and went on with 4, of which 1 had the full settings. A potential also chose some of the relaxations' steps, but every structure here ends on DFT's own forces (at most 0.06 eV/Å, or 0.08 in the other relaxed methods).", "definitions": "A cluster is heaped if an atom sits on top of others, or stands over 1.2 Å above one and clearly further from the slab, so an upright one counts. Any other is called flat, and can be tilted, puckered or even three-dimensional. Either may be a saddle. One under which a bond of the slab has parted counts apart, as reacted. Reactions, alloying and defects weren't searched for. But for their difference, the energies are of the lower of flat and heaped, and a positive binding is a gain.", "known_errors": "This method missed our own marks against measurements. In r²SCAN+rVV10, dimers' binding on metals had a median error of 47% (0.09 eV; always guessing the measured median gives 34%), too strong in 6 of 14, with the right sign in 10 of 11 changes over 0.1 eV. Lone atoms' binding, nearly all on metals, had a median error of 26% (0.53 eV; always guessing the measured median gives 15%), too strong in 21 of 26, with the right sign in 48 of 62 changes over 0.1 eV. Whether the flat cluster of six is the lower gave the observed wetting in 50 of 59 pairs, and wrongly said 'wets' in 9 and 'does not wet' in 0, while guessing that metals alone are wetted gets 50. No nitride, silica or passivated face was among these. A search of twice the effort from another seed, on 25 random pairs of this sort, ended over 0.1 eV lower for 8 of 129 structures and as much higher for 1 (by at most 1.2 eV, or 11% of that one's binding against free atoms). It found 6 forms that the first hadn't, and missed 3. With a denser mesh (and a metal one layer thicker) or a wider sheet, the binding per atom of 12 clusters of four against free atoms moved by at most 0.09 eV (2%). Heaped less flat moved by at most 0.11 eV (10% of its mean size), but for one case whose new search missed the lowest heap, by 2.0 eV.", "doubts": ["Some of these results are doubtful; see the notes after them."], "energies_eV": {"binding per atom, against lone adatoms": {"r²SCAN+rVV10": 0.12, "RPBE": 0.09, "PBEsol": 0.13}, "binding of the last atom, against a lone adatom": {"r²SCAN+rVV10": 0.15, "RPBE": 0.11, "PBEsol": 0.16}, "binding per atom, against free atoms": {"r²SCAN+rVV10": 4.77, "RPBE": 3.95, "PBEsol": 4.85}}, "agreement_on_the_sign": {"binding per atom, against lone adatoms": "all 3 methods agree"}, "forms_not_found": {"heaped": "The potentials' search gave no heaped structure, so DFT tried none."}, "structures_in_r²SCAN+rVV10": {"surface_cell_ang": [[10.89, -7.7], [7.26, 10.27]], "flat": {"shape": "planar", "raised_atoms": 0, "distances_between_neighbours_ang": [3.0, 3.0], "each_atom's_nearest_in_the_slab_ang": ["Mo 2.74, Mo 2.83, Mo 3.07", "Mo 2.74, Mo 2.83, Mo 3.07", "Mo 2.76, Mo 2.97"], "heights_over_the_clean_slab's_highest_atom_but_H_ang": [2.27, 2.27, 2.39], "largest_move_of_a_slab_atom_but_H_ang": 0.12, "bader_charge_e": -0.31, "atoms'_Hirshfeld_moments_muB": [0.0, 0.0, 0.0], "moment_of_the_cell_muB": 0.0, "work_function_eV": 4.75, "binding_within_the_cluster_lifted_off_and_frozen_eV": 4.51, "binding_of_that_frozen_cluster_to_the_slab_eV": 9.78, "distance_to_its_periodic_image_ang": 8.7, "atoms_from_its_middle_ang": ["Sn -1.52 1.85 -0.04", "Sn 2.25 -0.81 -0.04", "Sn -0.74 -1.04 0.08"], "nearest_slab_atoms_ang": ["Mo 3.05 0.50 -2.31", "Mo -0.55 3.05 -2.31", "Mo -1.54 -2.18 -2.30", "Mo 1.16 -2.18 -2.27", "Mo -2.44 0.37 -2.27", "Mo 0.35 0.50 -2.21", "Mo 3.93 -2.14 -2.24", "Mo -3.32 2.99 -2.24"]}}, "lone_adatom": {"binding_against_the_free_atom_eV": {"r²SCAN+rVV10": 4.65, "RPBE": 3.86, "PBEsol": 4.72}, "in_r²SCAN+rVV10": {"each_atom's_nearest_in_the_slab_ang": ["Mo 2.73, Mo 2.73, Mo 3.06, Mo 3.07"], "heights_over_the_clean_slab's_highest_atom_but_H_ang": [2.18], "largest_move_of_a_slab_atom_but_H_ang": 0.08, "bader_charge_e": -0.14, "atoms'_Hirshfeld_moments_muB": [0.0], "moment_of_the_cell_muB": 0.0, "work_function_eV": 4.75}}, "free_atom's_unpaired_electrons": {"r²SCAN+rVV10": 2.0, "RPBE": 2.0, "PBEsol": 2.0}, "clean_slab_in_r²SCAN+rVV10": {"work_function_eV": 4.75}, "other_runs": "Those of the lone adatom, the clean slab and the other references are in this pair's record of two atoms, and each smaller cluster's in its own.", "notes_on_the_results": {"doubts": ["The program questioned the state or energy of the free atom in PBEsol (fractionally_occupied_shell)."]}, "run_times": ["search for a cluster's structures on the learned potential PET-MAD-S v1.6.0 (99 atoms): 253 s on 8 vCPUs (Intel Xeon).", "search for a cluster's structures on the learned potential PET-OMat-S v1.0.0 (99 atoms): 223 s on 8 vCPUs (AMD EPYC).", "r²SCAN+rVV10 points of a first look at a cluster (first steps chosen on PET-MAD-S v1.6.0, corrected to them), in the DFT code, 4 runs (99 atoms): 291 to 433 s each on 8 vCPUs (AMD EPYC 9755).", "r²SCAN+rVV10 points of a first look at a cluster (first steps chosen on PET-OMat-S v1.0.0, corrected to them), in the DFT code, 4 runs (99 atoms): 319 to 337 s each on 8 vCPUs (AMD EPYC 9755).", "r²SCAN+rVV10 points that relax a cluster (first steps chosen on PET-MAD-S v1.6.0, corrected to them), in the DFT code, 2 runs (99 atoms): 188 to 279 s each on 8 vCPUs (AMD EPYC 9755).", "r²SCAN+rVV10 points that relax a cluster, with the search for lower states (first steps chosen on PET-OMat-S v1.0.0, corrected to them), in the DFT code (99 atoms): 574 s on 32 vCPUs (AMD EPYC).", "RPBE points that relax a cluster, with the search for lower states (first steps chosen on PET-OMat-S v1.0.0, corrected to them), in the DFT code (99 atoms): 241 s on 32 vCPUs (Intel Xeon).", "PBEsol points that relax a cluster, with the search for lower states (first steps chosen on PET-OMat-S v1.0.0, corrected to them), in the DFT code (99 atoms): 330 s on 32 vCPUs (Intel Xeon).", "r²SCAN+rVV10 single points of a cluster lifted off its slab, with the search for lower states, in the DFT code (3 atoms): 83 s on 8 vCPUs (AMD EPYC 9755)."]}